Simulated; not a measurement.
{"property": "how strain changes a point defect's energies", "host": "monoclinic HfO2", "formula": "HfO2", "defect": "Fe on a site of Hf", "symbol": "Fe_Hf", "method": "Plane-wave PAW DFT, in a supercell of 144 sites with one k-point away from Γ, Gaussian smearing of 0.01 eV and no symmetry, at 0 K and without vibrations, dispersion or spin–orbit coupling. Each charge starts from its own lowest site, structure and spin, which a search of many sites, rebonded shapes and random moves had found in r²SCAN and HSE06, without strain. HSE06 relaxed the atoms to 0.005 eV/Å without strain, and to 0.01 at each strain of the series. DD-r²SCAN and r²SCAN each moved the atoms again, without strain. Each method has its own lattice and elastic constants, and its cutoff's middle is 510 eV in HSE06, 570 eV in DD-r²SCAN and 570 eV in r²SCAN. DD-r²SCAN is a dielectric-dependent global hybrid on r²SCAN, whose 22.0% of exact exchange is the inverse of r²SCAN's optical permittivity. Each relaxed cell was searched for lower electronic states, with an open shell's net spin held. A strained one starts from the unstrained structure and magnetic order, so another form may come lower under strain. Dipoles come from the stress less the perfect supercell's, averaged over the defect's own symmetry. Charged formation energies have Kumagai and Oba's correction, with r²SCAN's static permittivity and its slope in the strain. Their dipoles take the band edge's own slope, in place of the program's estimated offset.", "known_error": "Against measurements, and as a share of their mean size, HSE06 missed the volumes of 12 dopants in Si, Ge, GaAs and diamond by 20% on average, the pressure shifts of 16 levels in Si, Ge, GaAs and InP by 19%, and the traceless dipoles of 6 defects in Si and diamond by 26%, with every clear sign right. Most of those levels' shifts are largely the band's own. No other host was checked, and so no oxide or nitride.", "definitions": "Strain and stress are positive in tension. The conventional cell's a lies along x and its b in the plane of x and y, and tensors are listed as xx, yy, zz, yz, xz and xy. The elastic dipole is minus the formation energy's slope in the strain, with the atoms' chemical potentials fixed. The relaxation volume is that energy's slope in the pressure, where 1 Å³ is 6.24 meV/GPa. It's the crystal's change of volume at a fixed number of sites. An atom's listed neighbours are only its nearest, and may leave out bonds that are over about a tenth longer. A charged defect's values depend on where its electrons go, and have the Fermi level tied to the valence band's top unless they name the conduction band. Where a strain splits either edge, dipoles and slopes take its mean, while the series takes the highest valence state and the lowest conduction one. Under biaxial strain the crystal is a film on the named plane with a free face, and under uniaxial stress a bar along the named direction with free sides, both by linear elasticity. The values hold only for the printed form and its copies under the host's symmetry. Any form on an unlike site or along an unlike bond wasn't strained, though it can lie close in energy and have slopes of the other sign.", "notes": ["At the charge 0: Another spin lay close in the search, so the spin is uncertain.", "By the search it can also take the charge +1 and +2, at which it wasn't strained.", "All the methods share a supercell and k-point that needn't have the host's symmetry. Where an unpaired electron has nearly equal orbitals to choose from, that can pick one or turn the dipole."], "host_crystal": {"space_group": "P2_1/c", "a_b_c_Å": {"HSE06": [5.127, 5.174, 5.302], "DD-r²SCAN": [5.102, 5.164, 5.274], "r²SCAN": [5.113, 5.182, 5.295]}, "β_in_HSE06_degrees": 99.6, "volume_per_atom_Å3": {"HSE06": 11.56, "DD-r²SCAN": 11.42, "r²SCAN": 11.53}, "bulk_modulus_GPa": {"HSE06": 209, "DD-r²SCAN": 202, "r²SCAN": 195}, "elastic_constants_in_HSE06_GPa": {"C11": 358, "C12": 180, "C13": 107, "C15": 45, "C22": 421, "C23": 174, "C25": -9, "C33": 305, "C35": 2, "C44": 97, "C46": -11, "C55": 101, "C66": 141}, "band_gap_eV": {"HSE06": 5.72, "DD-r²SCAN": 6.59, "r²SCAN": 4.59}, "gap_under_pressure_meV_per_GPa": {"HSE06": 0.4, "DD-r²SCAN": 7.8, "r²SCAN": 5.4}, "dipole_to_add_per_unit_charge_for_the_conduction_band_in_HSE06_eV": [0.9, 1.7, -2.1, 0.0, -2.7, 0.0]}, "states": [{"charge": 0, "net_spin_μB": 4, "structure_in_HSE06": {"point_group_within_0.04_Å": "1", "in_words": "One Fe has 5 O at 1.81 to 2.04 Å, and lies 0.24 Å from a site of Hf, which in the perfect crystal has 7 neighbours at a mean 2.15 Å. The largest moments, in μB, are 3.66 on Fe and 0.16 on O.", "nearest_atoms_Å": ["Fe 0.00 0.00 0.00", "O 1.50 1.00 0.12", "O 0.60 -0.68 1.65", "O 0.97 -1.51 -0.91", "O -1.57 -1.08 0.68", "O -0.76 1.21 -1.46"]}, "Bader_charges_and_volumes_in_HSE06": "Fe +2.02 e and 7.4 Å³; the perfect host's Hf +2.77 e and 9.8 Å³; the perfect host's O -1.39 e and 12.5 Å³", "elastic_dipole_eV": {"HSE06": [-5.0, -7.5, -1.7, 3.6, 0.3, 3.7], "DD-r²SCAN": [-4.8, -8.2, -1.7, 3.6, 0.2, 4.0], "r²SCAN": [-5.1, -7.4, -1.7, 3.2, 0.5, 3.0]}, "relaxation_volume_Å3": {"HSE06": -2.9, "DD-r²SCAN": -2.7, "r²SCAN": -2.9}, "slopes_of_the_formation_energy": {"meV_per_%_of_biaxial_strain": {"(0 0 1)": {"HSE06": 111, "DD-r²SCAN": 116, "r²SCAN": 110}}, "meV_per_%_of_strain_under_uniaxial_stress": {"[1 0 0]": {"HSE06": 21, "DD-r²SCAN": 15, "r²SCAN": 23}}}}, {"charge": -1, "net_spin_μB": 5, "structure_in_HSE06": {"point_group_within_0.04_Å": "1", "in_words": "One Fe has 6 O at 1.95 to 2.29 Å, and lies on a site of Hf, which in the perfect crystal has 7 neighbours at a mean 2.15 Å. The largest moments, in μB, are 4.24 on Fe, 0.14 on O, 0.14 on O and 0.12 on O.", "nearest_atoms_Å": ["Fe 0.00 0.00 0.00", "O 1.61 1.08 0.24", "O 1.03 -1.48 -0.79", "O 0.65 -0.67 1.82", "O -0.76 1.40 -1.46", "O -1.67 -1.11 0.91", "O -1.22 1.56 1.16"]}, "Bader_charges_and_volumes_in_HSE06": "Fe +1.97 e and 8.1 Å³", "elastic_dipole_eV": {"HSE06": [-0.3, -6.0, -3.0, 0.7, 0.2, 1.6], "DD-r²SCAN": [0.1, -6.8, -1.8, 0.6, 0.0, 1.7], "r²SCAN": [0.1, -5.9, -2.0, 0.6, -0.2, 1.3]}, "relaxation_volume_Å3": {"HSE06": -1.8, "DD-r²SCAN": -1.0, "r²SCAN": -1.1}, "relaxation_volume_with_the_Fermi_level_at_the_conduction_band_Å3": {"HSE06": -1.8, "DD-r²SCAN": -2.3, "r²SCAN": -2.0}, "slopes_of_the_formation_energy": {"meV_per_%_of_biaxial_strain": {"(0 0 1)": {"HSE06": 36, "DD-r²SCAN": 50, "r²SCAN": 38}}, "meV_per_%_of_strain_under_uniaxial_stress": {"[1 0 0]": {"HSE06": -23, "DD-r²SCAN": -30, "r²SCAN": -27}}}}, {"charge": -2, "net_spin_μB": 4, "structure_in_HSE06": {"point_group_within_0.04_Å": "1", "in_words": "One Fe has 7 O at 2.08 to 2.45 Å, and lies on a site of Hf, which in the perfect crystal has 7 neighbours at a mean 2.15 Å. The largest moments, in μB, are 3.67 on Fe.", "nearest_atoms_Å": ["Fe 0.00 0.00 0.00", "O 1.74 -1.10 0.27", "O 1.14 1.55 -0.80", "O 0.70 0.69 1.91", "O -0.72 -1.47 -1.51", "O -1.71 1.18 1.00", "O -1.20 -1.59 1.19", "O -1.26 1.14 -1.77"]}, "Bader_charges_and_volumes_in_HSE06": "Fe +1.50 e and 9.6 Å³", "elastic_dipole_eV": {"HSE06": [9.0, 0.2, 0.3, -0.3, -0.9, -0.3], "DD-r²SCAN": [9.9, -0.4, 2.3, -0.3, -1.3, -0.2], "r²SCAN": [8.8, -0.9, 1.4, -0.3, -1.3, -0.3]}, "relaxation_volume_Å3": {"HSE06": 3.0, "DD-r²SCAN": 4.5, "r²SCAN": 3.8}, "relaxation_volume_with_the_Fermi_level_at_the_conduction_band_Å3": {"HSE06": 2.9, "DD-r²SCAN": 2.0, "r²SCAN": 2.1}, "slopes_of_the_formation_energy": {"meV_per_%_of_biaxial_strain": {"(0 0 1)": {"HSE06": -92, "DD-r²SCAN": -77, "r²SCAN": -69}}, "meV_per_%_of_strain_under_uniaxial_stress": {"[1 0 0]": {"HSE06": -93, "DD-r²SCAN": -106, "r²SCAN": -97}}}}], "levels": [{"transition": "(0/-1)", "above_the_valence_band_eV": {"HSE06": 0.71, "DD-r²SCAN": 0.94, "r²SCAN": 0.6}, "growth_of_its_distance_from_the_valence_band_meV_per_GPa": {"HSE06": 7, "DD-r²SCAN": 11, "r²SCAN": 12}, "growth_of_its_distance_from_the_conduction_band_meV_per_GPa": {"HSE06": -7, "DD-r²SCAN": -3, "r²SCAN": -6}}, {"transition": "(-1/-2)", "above_the_valence_band_eV": {"HSE06": 3.54, "DD-r²SCAN": 4.17, "r²SCAN": 3.12}, "growth_of_its_distance_from_the_valence_band_meV_per_GPa": {"HSE06": 30, "DD-r²SCAN": 35, "r²SCAN": 31}, "growth_of_its_distance_from_the_conduction_band_meV_per_GPa": {"HSE06": -30, "DD-r²SCAN": -27, "r²SCAN": -25}}], "agreement_of_the_methods": "Each of the defect's volumes and slopes has 3 methods. Of the 15 that aren't close to zero, they agree on every sign, and their range is a median 25% of the largest size. They agree on the order of the charges' volumes.", "series_in_HSE06": {"hydrostatic_pressure": {"volume_change_%": [-1.5, 0.0, 1.5], "pressure_GPa": [3.05, 0.0, -3.16], "band_gap_eV": [5.732, 5.718, 5.723], "charge_0": {"change_in_formation_energy_meV": [-59, 0, 54], "mean_distance_from_Fe_to_its_4_nearest_O_Å": [1.924, 1.93, 1.936]}, "charge_-1": {"change_in_formation_energy_meV": [-26, 0, 39], "mean_distance_from_Fe_to_its_4_nearest_O_Å": [2.03, 2.032, 2.036]}, "charge_-2": {"change_in_formation_energy_meV": [75, 0, -49], "mean_distance_from_Fe_to_its_6_nearest_O_Å": [2.181, 2.193, 2.208]}, "(0/-1)_above_the_valence_band_eV": [0.748, 0.715, 0.7], "(-1/-2)_above_the_valence_band_eV": [3.637, 3.536, 3.447]}, "biaxial_strain_on_(0 0 1)": {"strain_%": [-2.0, -1.0, 0.0, 1.0, 2.0], "stress_GPa": [-8.91, -4.41, 0.0, 4.24, 8.28], "volume_change_per_unit_strain": 1.08, "band_gap_eV": [5.882, 5.782, 5.718, 5.67, 5.63], "rise_of_the_valence_top_beyond_its_mean_slope_meV": [-37, -8, 0, -7, -28], "charge_0": {"change_in_formation_energy_meV": [-284, -126, 0, 95, 160], "mean_distance_from_Fe_to_its_4_nearest_O_Å": [1.903, 1.917, 1.93, 1.942, 1.952]}, "charge_-1": {"change_in_formation_energy_meV": [-73, -38, 0, 33, 57], "mean_distance_from_Fe_to_its_4_nearest_O_Å": [2.013, 2.023, 2.032, 2.041, 2.049]}, "charge_-2": {"change_in_formation_energy_meV": [208, 96, 0, -90, -176], "mean_distance_from_Fe_to_its_6_nearest_O_Å": [2.157, 2.175, 2.193, 2.212, 2.231]}, "(0/-1)_above_the_valence_band_eV": [0.926, 0.803, 0.715, 0.652, 0.612], "(-1/-2)_above_the_valence_band_eV": [3.818, 3.67, 3.536, 3.413, 3.303]}, "uniaxial_stress_along_[1 0 0]": {"strain_%": [-1.0, 0.0, 1.0], "stress_GPa": [-2.48, 0.0, 2.59], "volume_change_per_unit_strain": 0.49, "band_gap_eV": [5.737, 5.718, 5.7], "charge_0": {"change_in_formation_energy_meV": [-21, 0, 20], "mean_distance_from_Fe_to_its_4_nearest_O_Å": [1.923, 1.93, 1.937]}, "charge_-1": {"change_in_formation_energy_meV": [24, 0, -22], "mean_distance_from_Fe_to_its_4_nearest_O_Å": [2.033, 2.032, 2.031]}, "charge_-2": {"change_in_formation_energy_meV": [93, 0, -94], "mean_distance_from_Fe_to_its_6_nearest_O_Å": [2.19, 2.193, 2.197]}, "(0/-1)_above_the_valence_band_eV": [0.76, 0.715, 0.673], "(-1/-2)_above_the_valence_band_eV": [3.605, 3.536, 3.464]}}, "run_times": ["HSE06 relaxation and search for lower states of the perfect supercell, in the DFT code (144 atoms): 42 s on one H200.", "HSE06 relaxation and search for lower states, in the DFT code, 3 runs (144 atoms): 32 to 76 s each on one H200.", "HSE06 relaxations and searches for lower states under strain of the perfect supercell, in the DFT code, 2 runs (144 atoms): 76 to 92 s each on one H200.", "HSE06 relaxations and searches for lower states under strain of the perfect supercell, in the DFT code (144 atoms): 138 s on one H100.", "HSE06 relaxations and searches for lower states under strain, in the DFT code, 3 runs (144 atoms): 206 to 506 s each on one H200.", "DD-r²SCAN relaxation and search for lower states of the perfect supercell, in the DFT code (144 atoms): 56 s on one H200.", "DD-r²SCAN relaxation and search for lower states, in the DFT code, 3 runs (144 atoms): 48 to 96 s each on one H200.", "r²SCAN relaxation and search for lower states of the perfect supercell, in the DFT code (144 atoms): 178 s on 16 vCPUs (AMD EPYC).", "r²SCAN relaxation and search for lower states, in the DFT code, 3 runs (144 atoms): 167 to 453 s each on 16 vCPUs (AMD EPYC, Intel Xeon)."]}